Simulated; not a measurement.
{"material": "Cmc2₁ Cs₂Se₃(010) on F-43m BeTe(100)", "family": "junctions of semiconductors and insulators", "design": {"substrate": "BeTe", "film": "Cs2Se3", "fit": 1}, "method": "One abrupt interface between two stoichiometric slabs in vacuum, at 0 K, with the film strained to the substrate. Indices are on the axes of each space group's standard setting. Each crystal was relaxed beforehand in r²SCAN+rVV10 in VASP. The learned potential PET-MAD ranked its faces and endings, and with D3 chose the arrangement, and but for magnetic metals and some other magnets set the film's thinning and inner displacements and each slab's far face, which DFT holds as they are. r²SCAN+rVV10 in our DFT code (PAW, 480 eV, dipole correction) relaxed up to 6 Å on each side of the interface, and the same atoms of each slab alone, for up to three pairs of endings. The values are those of the pair with the highest work of separation less the cost of its two cuts, which is the potential's less what the bare slabs gain in DFT. Band edges are those of the unstrained bulk crystals in HSE06, plus any spin–orbit shift from r²SCAN in VASP, lined up by the atoms' potentials in each slab's middle, and followed to the interface along any field there.", "check_against_measurements": {"summary": "The valence offsets were compared with published measurements on 103 pairs, whatever face was measured, and the conduction offsets on 40, many of them derived from measured gaps. They were 0.91 and 0.93 eV off (root mean square). Half of the valence offsets were within 0.38 eV, but 19 missed by over 1 eV, and the worst by 3.9 eV. Sorted afterwards, those with a face that is said to be made neutral by a partly filled plane, or with a warning of a field, did no better than predicting no change, and those with a gap of over 6 eV were about 1.2 eV off. The work and the dipole are unchecked. About a fifth of the library was added after this comparison: most of its magnets, ordered alloys and semimetals, every crystal of over 24 atoms, and those with Pr, Nd or a noble gas.", "properties": {"valence offset": {"bar": "missed, with a mean error in a change of 0.92 eV, against a bar of 0.35 and 1.76 for predicting no change", "least_change_taken_as_resolved": "0.95 eV"}, "conduction offset": {"bar": "missed, with a mean error in a change of 0.70 eV, against a bar of 0.35 and 1.42 for predicting no change", "least_change_taken_as_resolved": "0.95 eV"}}}, "known_limit": "Our DFT code often warns that a k-mesh, which is shifted off Γ, lacks the crystal's symmetry. For 107 bulk crystals with that warning, the HSE06 gaps were within 0.1 eV of VASP's. Its effect on the slabs is untested.", "warnings": ["Nothing tests how far the two crystals would react in time, or whether this interface could be grown. Other faces, endings or oxygen contents can give very different values."], "caution": "Some of these results are doubtful; see the notes after them.", "substrate": {"formula": "BeTe", "space_group": "F-43m", "lattice_lengths_A": [5.645, 5.645, 5.645], "face": "(100)", "cells_in_the_ending": 2, "outer_planes_before_relaxing": "Be, Te₂ at 1.4 Å, Be₂ at 2.8 Å", "on_the_relaxed_bare_face": "each element's outermost atom lies at a depth of 0.0 Å for Te and 0.5 Å for Be", "hse06_gap_eV": 2.38, "r2scan_rvv10_gap_without_spin_orbit_coupling_eV": 2.3, "spin_orbit_coupling_included": true, "bare_ionisation_energy_eV": 5.82, "bare_electron_affinity_eV": 3.44}, "film": {"formula": "Cs2Se3", "space_group": "Cmc2_1", "lattice_lengths_A": [7.955, 11.486, 8.168], "face": "(010)", "cells_in_the_ending": 1, "outer_planes_before_relaxing": "Cs₂, Se₂ at 1.1 Å, Se at 1.6 Å, Se at 2.4 Å", "on_the_relaxed_bare_face": "each element's outermost atom lies at a depth of 0.0 Å for Cs and 0.9 Å for Se", "note": "The lattice lengths are the unstrained crystal's, and the bare levels the strained film's.", "hse06_gap_eV": 1.64, "r2scan_rvv10_gap_without_spin_orbit_coupling_eV": 1.02, "spin_orbit_coupling_included": true, "bare_ionisation_energy_eV": 3.45, "bare_electron_affinity_eV": 1.82}, "fit": "1 cell of Cs₂Se₃(010) on 4 of BeTe(100), with [001] along [01-1], in 63.7 Å² and 96 atoms; the film is strained by +0.4% and −2.3% in the plane and +0.7% along its normal", "values": {"valence_offset_eV": -0.09, "conduction_offset_eV": -0.84, "work_of_separation_J_per_m2": 0.64, "shortest_distance_across_A": 2.11, "interface_dipole_eV": -2.46, "alignment": "between types I and II, as the two valence edges are nearly level"}, "standard_errors": {}, "definitions": {"valence_offset_eV": "The film's valence edge less the substrate's.", "conduction_offset_eV": "The film's conduction edge less the substrate's.", "work_of_separation_J_per_m2": "The energy to part the interface into two relaxed slabs, with the film still strained.", "shortest_distance_across_A": "The shortest distance between an atom of the substrate and one of the film.", "interface_dipole_eV": "How far joining raises the film's levels against the substrate's, from where a common vacuum level puts them."}, "search": ["the learned potential PET-MAD, with D3's dispersion, relaxed 32 placings of 2 pairs of endings, and has a work of separation of 0.66 J/m² for this one", "BeTe(100) is made neutral by a partly filled outer plane, and ends, before relaxing and in 2 cells of its face, in Be, Te₂ at 1.4 Å, Be₂ at 2.8 Å", "Cs₂Se₃ ends, before relaxing and in one cell of its face, in Cs₂, Se₂ at 1.1 Å, Se at 1.6 Å, Se at 2.4 Å"], "other_endings": ["in the same DFT with BeTe ending in Te, Be₂ at 1.4 Å, Te₂ at 2.8 Å, which ranks 0.44 J/m² behind: valence offset +1.06 eV, conduction offset +0.32 eV, dipole −1.88 eV and work of separation 0.28 J/m², with a bare ionisation energy of 6.40 eV for BeTe and Se–Te nearest across (its joined cell's furthest atom, of Be, moved 0.64 Å; less sure, for next to no gap in the joined cell)"], "bonding": "shortest distance across 2.11 Å (Se–Be, the film's atom first); contacts within 1.17 times their covalent radii and 0.7 Å of both atoms' shortest: Se–Be 1.6 per nm² at 2.11 Å, Cs–Te 9.4 per nm² at 3.67–4.01 Å", "structure": {"cell_A": [[0.0, 7.983, 0.0], [-7.983, 0.0, 0.0], [0.0, 0.0, 56.0]], "symbols": "Be Te Te Be Be Te Te Be Be Te Te Be Be Te Te Be Be Te Te Be Be Te Te Be Be Te Te Be Be Te Te Be Be Te Te Be Be Te Te Be Be Te Te Be Be Te Te Be Be Te Te Be Be Te Te Be Cs Cs Se Se Se Se Se Se Cs Cs Cs Cs Se Se Se Se Se Se Cs Cs Cs Cs Se Se Se Se Se Se Cs Cs Cs Cs Se Se Se Se Se Se Cs Cs", "substrate_atoms": 56, "positions_from_the_learned_potential_A": [[-1.92, 5.99, 7.6], [-1.99, 3.79, 7.35], [-5.99, 4.19, 7.35], [-3.99, 4.0, 8.82], [-7.98, 3.98, 8.82], [-0.01, 5.99, 10.26], [-7.97, 2.0, 10.27], [-2.0, 5.99, 11.67], [-2.0, 2.0, 11.67], [-2.0, 3.99, 13.08], [-5.99, 3.99, 13.08], [-7.98, 0.0, 14.49], [-7.98, 3.99, 14.49], [-7.98, 5.99, 15.9], [-0.0, 2.0, 15.9], [-2.0, 5.99, 17.32], [-2.0, 2.0, 17.32], [-2.0, 3.99, 18.73], [-5.99, 3.99, 18.73], [-0.01, 0.06, 20.12], [-7.98, 3.96, 20.12], [-7.98, 5.96, 21.56], [-7.97, 1.99, 21.56], [-5.93, 1.96, 22.97], [-2.04, 2.01, 22.97], [-2.17, 4.03, 24.41], [-5.94, 4.01, 24.35], [-0.07, 4.59, 23.68], [-5.91, 2.0, 7.6], [-5.98, 7.78, 7.35], [-1.99, 0.2, 7.35], [-7.98, 0.01, 8.82], [-3.99, 7.98, 8.82], [-4.01, 2.0, 10.26], [-3.98, 5.99, 10.27], [-5.99, 2.0, 11.67], [-5.99, 5.99, 11.67], [-5.99, 0.0, 13.08], [-2.0, 0.0, 13.08], [-3.99, 3.99, 14.49], [-3.99, 0.0, 14.49], [-3.99, 2.0, 15.9], [-3.99, 5.99, 15.9], [-5.99, 2.0, 17.32], [-5.99, 5.99, 17.32], [-5.99, 0.0, 18.73], [-2.0, 0.0, 18.73], [-4.0, 4.0, 20.14], [-3.99, 0.03, 20.13], [-3.99, 2.01, 21.51], [-4.01, 6.02, 21.49], [-2.12, 6.04, 22.98], [-5.87, 6.09, 23.04], [-6.01, 0.05, 24.5], [-1.88, 0.02, 24.35], [-3.9, 0.13, 25.54], [-1.15, 5.98, 48.65], [-5.14, 0.5, 48.56], [-7.02, 3.35, 47.71], [-3.24, 3.34, 47.7], [-5.13, 4.73, 47.26], [-1.15, 0.74, 46.34], [-7.23, 7.35, 45.85], [-3.05, 7.35, 45.86], [-1.14, 4.32, 44.93], [-5.14, 2.18, 44.74], [-5.13, 6.13, 43.0], [-1.14, 0.35, 42.76], [-3.02, 3.35, 41.94], [-7.24, 3.35, 41.94], [-1.14, 4.72, 41.42], [-5.13, 0.73, 40.54], [-3.25, 7.35, 40.02], [-7.02, 7.35, 40.02], [-5.13, 4.34, 39.19], [-1.14, 2.13, 38.95], [-1.14, 6.13, 37.22], [-5.13, 0.35, 36.98], [-7.02, 3.35, 36.16], [-3.25, 3.35, 36.16], [-5.13, 4.72, 35.63], [-1.14, 0.73, 34.75], [-7.24, 7.35, 34.23], [-3.02, 7.35, 34.23], [-1.14, 4.34, 33.41], [-5.13, 2.13, 33.17], [-5.2, 6.12, 31.59], [-1.29, 0.27, 31.03], [-3.06, 3.34, 30.56], [-7.21, 3.32, 30.36], [-1.16, 4.57, 29.83], [-5.17, 0.81, 28.97], [-3.28, 0.19, 27.58], [-6.82, 7.16, 28.65], [-4.44, 4.6, 27.63], [-0.13, 2.11, 27.05]], "relaxed_positions_A": [[-1.92, 5.99, 7.6], [-1.99, 3.79, 7.35], [-5.99, 4.19, 7.35], [-3.99, 4.0, 8.82], [-7.98, 3.98, 8.82], [-0.01, 5.99, 10.26], [-7.97, 2.0, 10.27], [-2.0, 5.99, 11.67], [-2.0, 2.0, 11.67], [-2.0, 3.99, 13.08], [-5.99, 3.99, 13.08], [-7.98, 0.0, 14.49], [-7.98, 3.99, 14.49], [-7.98, 5.99, 15.9], [0.0, 2.0, 15.9], [-2.0, 5.99, 17.32], [-2.0, 2.0, 17.32], [-2.0, 3.99, 18.73], [-5.99, 3.99, 18.73], [-0.01, 0.06, 20.12], [-7.97, 3.96, 20.13], [-7.97, 5.97, 21.57], [-7.98, 1.99, 21.57], [-5.94, 1.96, 22.98], [-2.03, 1.99, 22.98], [-2.17, 4.02, 24.43], [-5.93, 4.01, 24.38], [-0.06, 4.61, 23.76], [-5.91, 2.0, 7.6], [-5.98, 7.78, 7.35], [-1.99, 0.2, 7.35], [-7.98, 0.01, 8.82], [-3.99, 7.98, 8.82], [-4.01, 2.0, 10.26], [-3.98, 5.99, 10.27], [-5.99, 2.0, 11.67], [-5.99, 5.99, 11.67], [-5.99, 0.0, 13.08], [-2.0, 0.0, 13.08], [-3.99, 3.99, 14.49], [-3.99, 0.0, 14.49], [-3.99, 2.0, 15.9], [-3.99, 5.99, 15.9], [-5.99, 2.0, 17.32], [-5.99, 5.99, 17.32], [-5.99, 0.0, 18.73], [-2.0, 0.0, 18.73], [-3.99, 3.99, 20.14], [-3.99, 0.03, 20.13], [-3.99, 2.0, 21.53], [-4.0, 6.02, 21.5], [-2.11, 6.03, 22.99], [-5.86, 6.08, 23.04], [-6.02, 0.05, 24.5], [-1.86, 0.0, 24.37], [-3.9, 0.13, 25.54], [-1.16, 6.0, 48.65], [-5.15, 0.52, 48.56], [-7.04, 3.37, 47.71], [-3.26, 3.36, 47.7], [-5.15, 4.75, 47.26], [-1.16, 0.76, 46.34], [-7.24, 7.37, 45.86], [-3.07, 7.37, 45.86], [-1.15, 4.35, 44.94], [-5.15, 2.2, 44.74], [-5.15, 6.15, 43.01], [-1.16, 0.37, 42.77], [-3.04, 3.37, 41.94], [-7.26, 3.37, 41.94], [-1.16, 4.74, 41.42], [-5.15, 0.75, 40.54], [-3.26, 7.37, 40.02], [-7.03, 7.37, 40.02], [-5.15, 4.36, 39.2], [-1.16, 2.16, 38.96], [-1.16, 6.15, 37.23], [-5.15, 0.37, 36.98], [-7.03, 3.37, 36.16], [-3.26, 3.37, 36.16], [-5.15, 4.74, 35.64], [-1.16, 0.75, 34.76], [-7.26, 7.37, 34.24], [-3.04, 7.37, 34.24], [-1.16, 4.36, 33.41], [-5.15, 2.16, 33.17], [-5.21, 6.13, 31.59], [-1.29, 0.27, 31.05], [-3.03, 3.36, 30.57], [-7.18, 3.3, 30.42], [-1.11, 4.59, 29.86], [-5.22, 0.81, 28.96], [-3.32, 0.2, 27.57], [-6.85, 7.13, 28.64], [-4.44, 4.61, 27.69], [-0.14, 2.11, 27.13]], "largest_force_eV_per_A": 0.031}, "notes_on_the_results": {"warnings": ["BeTe's bare levels, and so the dipole, are those of its partly filled plane, and may be far from a real surface's. So may the line-up, where the crystals hardly bond.", "The joined cell has rearranged, moving an atom of Be in BeTe by 2.1 Å and an atom of Se in Cs₂Se₃ by 1.2 Å, and another search could end elsewhere.", "Alone, the slab of BeTe has rearranged, moving an atom of Be by 1.9 Å. Its bare levels are that slab's, and the work is measured against it."]}, "run_times": ["structure search with the learned potential PET-MAD and D3 (96 atoms): 299 s on 16 vCPUs (AMD EPYC).", "r²SCAN+rVV10 potentials and edges of a bulk crystal in our DFT code, 2 runs (2 to 10 atoms): 4 to 11 s each on 16 vCPUs (AMD EPYC, Intel Xeon).", "HSE06 band edges of a bulk crystal in our DFT code, 2 runs (2 to 10 atoms): 6 to 37 s each on 16 vCPUs (Intel Xeon).", "r²SCAN+rVV10 relaxation of a slab in our DFT code, 5 runs (40 to 96 atoms): 36 to 439 s each on 16 vCPUs (AMD EPYC, Intel Xeon).", "r²SCAN+rVV10 single point of a slab in our DFT code, 5 runs (40 to 96 atoms): 46 to 347 s each on 16 vCPUs (AMD EPYC, Intel Xeon)."]}